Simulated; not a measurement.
{"subject": "a clean grain boundary", "material": "CoSi2 (fluorite)", "boundary": "Σ13 (510)[001] symmetric tilt boundary", "method": "Plane-wave PAW DFT in our DFT code, at 0 K, without vibrations or spin–orbit coupling, with r²SCAN from a ferromagnetic start, as it made the boundary magnetic. The cell is a periodic bicrystal of 138 atoms, with two equivalent boundaries about 12 Å apart. r²SCAN relaxed its atoms (to 0.01 eV/Å, from a shaken start in place of the program's test for saddles) and its third vector, with the other two held at r²SCAN's bulk lattice. The boundary's energy is the bicrystal's excess over the perfect crystal, on the same k-points in the plane. The work of separation is the energy to part one boundary into two faces in the same repeat, so it has no plastic work and no larger reconstruction. The faces are as the cut leaves them, and may keep part of the boundary. r²SCAN relaxed the faces on a coarser mesh, and their energy is on the bicrystal's. The values in PBEsol and RPBE are single points on r²SCAN's structures, scaled evenly to each method's own bulk volume. The bicrystal's mesh has 48 k-points, a Gaussian smearing of 0.15 eV is extrapolated to none, and the smooth cutoff's middle is 510 eV in r²SCAN, 450 eV in PBEsol and 450 eV in RPBE. The search for lower electronic states was on for these energies.", "search": "Potentials only proposed the structures. 4,660 trials, many with annealing, varied the grains' slide and the boundary's number of atoms, in one coincidence cell alone, at the crystal's own composition. Most ran on the learned potential NEP89, and the learned potential PET-MAD ranked the best. The first two searches, which were independent, ended on the same energy. r²SCAN relaxed 3 candidates, and this is the lowest that ended soundly, or the simplest within 0.003 J/m² plus 0.7% of it. The cut is the weakest that the potential found among 121 flat and wavy ones, with the two weakest compared in r²SCAN.", "lab_check": "Our energies of conducting compounds' boundaries have no lab check, as we found no usable measurement.", "our_tests": "These are of samples from all our crystals. Of 62 boundaries searched again, about three times as long and from other seeds, 4 fell by 3 to 5% in energy and no other by over 1%. In 30, grains 1.7 times as thick changed the energy by 1.3% on average (at most 6.5%), and the excess volume by 0.03 Å (10% of its mean). Relaxing 13 again, with no symmetry and the program's own tolerances and test for saddles, left 12 within 0.5%, while one grain of the other transformed. On six, VASP's r²SCAN was within 3% of our DFT code's in the work of separation, and in the energy within 4%, or 0.003 J/m² for a twin of 0.02.", "doubts": ["Its work of separation is an upper bound, as a larger repeat or a further search may find a weaker cut.", "In r²SCAN and RPBE the bicrystal is spin-polarised.", "Some of these results are doubtful; see the notes after them."], "geometry": {"relation": "The upper grain is the lower one turned by 180° about the boundary's normal.", "disorientation_deg": 22.6, "lower_grain's_directions": {"x": "[001]", "y": "[1-50]"}, "r²SCAN_lattice_constants_A": [5.316, 5.316, 5.316], "in_series": ["symmetric tilt about [001], at 22.6° (the tilt angle, which is 0° on (100))"]}, "boundary_energy_J_m2": {"r²SCAN": 1.25, "PBEsol": 1.17, "RPBE": 1.057}, "work_of_separation_J_m2": {"r²SCAN": 3.49, "PBEsol": 3.74, "RPBE": 2.76}, "agreement": "The methods agree on the sign of the boundary's energy, and span 15% of r²SCAN's value. The methods agree on the sign of the work of separation, and span 28% of r²SCAN's value.", "r²SCAN_form": {"about": "A bond joins unlike atoms within 2.88 Å, so any between like atoms go uncounted. An atom is disturbed if its nearest shells, of twelve or more atoms, lie, as a root mean square, over a tenth of the shortest bond from their places in either grain. A hole's radius is the distance from its middle to the nearest nucleus. Counts are for one boundary.", "excess_volume_A3_per_A2": 0.19, "repeat_in_coincidence_cells": 1, "repeat's_area_A2": 72.0, "the_boundary's_plane_is": "no mirror or glide plane", "disturbed_atoms_per_nm2": 45.8, "net_bonds_missing_per_nm2": 0.0, "bonds_cut_in_separation_per_nm2": 25.0, "shortest_distances_A": {"bicrystal": {"Co–Co": 2.51, "Co–Si": 2.2, "Si–Si": 2.35}, "bulk": {"Co–Co": 3.76, "Co–Si": 2.3, "Si–Si": 2.66}}, "roomiest_hole's_radius_A": {"bicrystal": 2.35, "bulk": 2.3}}, "r²SCAN_sites": {"about": "The 12 most disturbed of the boundary's unlike sites, and then the bulk's.", "columns": ["element", "height_over_the_boundary_A", "in_each_repeat", "bonds", "shortest_bond_A", "mean_bond_A", "voronoi_volume_A3", "bader_charge_e", "moment_muB"], "rows": [["Co", -0.62, 1, 8, 2.29, 2.37, 10.2, -0.53, 0.41], ["Co", -0.45, 1, 8, 2.35, 2.38, 10.9, -0.53, 0.4], ["Si", 0.79, 2, 5, 2.36, 2.45, 14.1, 0.29, 0.0], ["Si", -0.3, 2, 4, 2.35, 2.42, 15.4, 0.29, 0.0], ["Si", 0.78, 2, 4, 2.22, 2.28, 13.3, 0.41, 0.0], ["Co", 0.89, 1, 8, 2.26, 2.28, 10.3, -1.17, 0.0], ["Si", -0.33, 2, 3, 2.22, 2.24, 13.5, 0.39, 0.0], ["Co", -1.16, 1, 8, 2.24, 2.34, 10.6, -0.98, -0.02], ["Si", -1.68, 2, 4, 2.22, 2.3, 13.2, 0.42, 0.01], ["Si", 2.02, 2, 3, 2.2, 2.25, 13.3, 0.43, 0.0], ["Si", -0.43, 2, 4, 2.3, 2.34, 14.0, 0.51, 0.0], ["Co", 2.7, 1, 8, 2.26, 2.34, 11.2, -0.87, 0.02], ["Co", "bulk", null, 8, 2.3, 2.3, 10.6, -1.16, 0.0], ["Si", "bulk", null, 4, 2.3, 2.3, 13.5, 0.58, 0.0]]}, "r²SCAN_other_forms": [{"repeat_in_coincidence_cells": 1, "boundary_energy_J_m2": 1.278, "excess_volume_A3_per_A2": 0.21}, {"repeat_in_coincidence_cells": 1, "boundary_energy_J_m2": 1.333, "excess_volume_A3_per_A2": 0.16}], "r²SCAN_structure": {"about": "The relaxed bicrystal, in Cartesian Å. One boundary lies at z = 12.18, and the other at about 0.", "cell": [[5.316, 0.0, 0.0], [0.0, 13.552, 0.0], [0.0, 0.0, 24.365]], "atoms": ["Si 1.23 4.29 0.78", "Si 4.08 4.29 0.78", "Si 1.24 1.41 0.79", "Si 4.08 1.41 0.79", "Co 0.00 11.09 0.89", "Co 2.66 8.47 1.02", "Co 0.00 6.01 1.47", "Si 1.29 12.60 2.02", "Si 4.02 12.60 2.02", "Co 2.66 3.14 2.08", "Si 1.37 9.98 2.31", "Si 3.94 9.98 2.31", "Si 1.33 7.45 2.68", "Si 3.98 7.45 2.68", "Co 0.00 0.78 2.70", "Si 3.99 4.85 3.22", "Si 1.33 4.85 3.22", "Co 2.66 11.61 3.42", "Si 3.99 2.29 3.81", "Si 1.33 2.29 3.81", "Co 0.00 8.96 3.83", "Co 2.66 6.38 4.24", "Si 1.31 13.24 4.41", "Si 4.00 13.24 4.41", "Co 0.00 3.87 4.81", "Si 1.32 10.51 4.92", "Si 4.00 10.51 4.92", "Co 2.66 1.27 5.36", "Si 3.99 7.92 5.37", "Si 1.33 7.92 5.37", "Si 3.98 5.39 5.89", "Si 1.34 5.39 5.89", "Co 0.00 12.15 5.92", "Si 3.98 2.84 6.40", "Si 1.33 2.84 6.40", "Co 2.66 9.44 6.49", "Si 1.31 0.22 6.91", "Si 4.00 0.22 6.91", "Co 0.00 6.90 7.00", "Si 1.32 11.07 7.44", "Si 4.00 11.07 7.44", "Co 2.66 4.39 7.50", "Co 0.00 1.83 7.99", "Si 1.35 8.41 8.03", "Si 3.96 8.41 8.03", "Co 2.66 12.67 8.42", "Si 3.99 5.90 8.59", "Si 1.33 5.90 8.59", "Co 0.00 9.97 9.06", "Si 4.03 3.41 9.09", "Si 1.29 3.41 9.09", "Si 4.00 0.68 9.43", "Si 1.32 0.68 9.43", "Si 1.40 11.63 9.94", "Si 3.92 11.63 9.94", "Co 2.66 7.26 9.97", "Co 0.00 5.11 10.36", "Si 1.42 9.02 10.51", "Si 3.89 9.02 10.51", "Co 2.66 2.27 10.53", "Co 0.00 13.04 11.02", "Co 0.00 10.58 11.56", "Co 2.66 10.66 11.73", "Si 3.99 3.80 11.75", "Si 1.33 3.80 11.75", "Si 1.33 1.09 11.86", "Si 3.99 1.09 11.86", "Si 4.02 6.47 11.88", "Si 1.30 6.47 11.88", "Si 4.08 9.26 12.96", "Si 1.23 9.26 12.96", "Si 4.08 12.14 12.97", "Si 1.24 12.14 12.97", "Co 0.00 2.46 13.07", "Co 2.66 5.08 13.21", "Co 0.00 7.55 13.66", "Si 4.02 0.95 14.20", "Si 1.29 0.95 14.20", "Co 2.66 10.41 14.26", "Si 3.94 3.57 14.49", "Si 1.37 3.57 14.49", "Si 3.98 6.10 14.86", "Si 1.33 6.10 14.86", "Co 0.00 12.77 14.88", "Si 1.33 8.70 15.40", "Si 3.99 8.70 15.40", "Co 2.66 1.95 15.60", "Si 1.33 11.26 15.99", "Si 3.99 11.26 15.99", "Co 0.00 4.60 16.02", "Co 2.66 7.17 16.42", "Si 4.00 0.31 16.59", "Si 1.31 0.31 16.59", "Co 0.00 9.68 16.99", "Si 4.00 3.04 17.10", "Si 1.32 3.04 17.10", "Co 2.66 12.28 17.54", "Si 1.33 5.64 17.55", "Si 3.99 5.64 17.55", "Si 1.34 8.16 18.07", "Si 3.98 8.16 18.07", "Co 0.00 1.40 18.10", "Si 1.33 10.71 18.59", "Si 3.98 10.71 18.59", "Co 2.66 4.11 18.67", "Si 4.00 13.33 19.10", "Si 1.31 13.33 19.10", "Co 0.00 6.65 19.19", "Si 4.00 2.49 19.62", "Si 1.32 2.49 19.62", "Co 2.66 9.16 19.68", "Co 0.00 11.72 20.17", "Si 3.96 5.14 20.21", "Si 1.35 5.14 20.21", "Co 2.66 0.88 20.60", "Si 1.33 7.65 20.77", "Si 3.99 7.65 20.77", "Co 0.00 3.58 21.25", "Si 1.29 10.14 21.28", "Si 4.03 10.14 21.28", "Si 1.32 12.87 21.61", "Si 4.00 12.87 21.61", "Si 3.92 1.92 22.12", "Si 1.40 1.92 22.12", "Co 2.66 6.29 22.15", "Co 0.00 8.44 22.54", "Si 3.89 4.53 22.69", "Si 1.42 4.53 22.69", "Co 2.66 11.28 22.72", "Co 0.00 0.51 23.20", "Co 0.00 2.97 23.74", "Co 2.66 2.89 23.92", "Si 1.33 9.75 23.94", "Si 3.99 9.75 23.94", "Si 3.99 12.46 24.04", "Si 1.33 12.46 24.04", "Si 1.30 7.08 24.06", "Si 4.02 7.08 24.06"]}, "notes_on_the_results": {"doubts": ["So one of another composition may be lower.", "The grains are distorted even in their middles (an atom's neighbours lie up to 0.14 Å from their places), so the two boundaries interact. ", "Its other forms may differ from it only in their grains' thickness.", "In r²SCAN, PBEsol and RPBE the cleaved cell is spin-polarised."]}, "run_times": ["search for the boundary's low forms, on the learned potential NEP89 (in LAMMPS) and the learned potential PET-MAD, 4 runs: 1,452 to 1,931 s each on 16 vCPUs (AMD EPYC).", "r²SCAN relaxation of the bulk, in our DFT code (3 atoms): 19 s on 16 vCPUs (AMD EPYC).", "r²SCAN relaxation of one form of the boundary, with single points of it and of the perfect crystal, in our DFT code, 6 runs (138 atoms): 190 to 648 s each on 32 vCPUs (AMD EPYC, Intel Xeon).", "r²SCAN single points of the bicrystal and the perfect crystal, in our DFT code, 4 runs (138 atoms): 691 to 1,485 s each on 32 vCPUs (AMD EPYC, Intel Xeon).", "search for the weakest cut, on the learned potential PET-MAD, 2 runs (138 atoms): 123 to 141 s each on 16 vCPUs (AMD EPYC).", "r²SCAN relaxation and single point of the cleaved cell, in our DFT code, 4 runs (138 atoms): 1,854 to 3,022 s each on 32 vCPUs (AMD EPYC).", "PBEsol relaxation of the bulk, in our DFT code (3 atoms): 15 s on 16 vCPUs (AMD EPYC).", "PBEsol single points of the bicrystal and the perfect crystal, in our DFT code (138 atoms): 314 s on 32 vCPUs (AMD EPYC).", "PBEsol single point of the cleaved cell, in our DFT code (138 atoms): 536 s on 32 vCPUs (AMD EPYC).", "RPBE relaxation of the bulk, in our DFT code (3 atoms): 15 s on 16 vCPUs (AMD EPYC).", "RPBE single points of the bicrystal and the perfect crystal, in our DFT code (138 atoms): 413 s on 32 vCPUs (AMD EPYC).", "RPBE single point of the cleaved cell, in our DFT code (138 atoms): 767 s on 32 vCPUs (Intel Xeon)."]}